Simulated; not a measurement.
{"series": "Ordered monolayers: R = pentafluorophenyl; bare Ni(111); 2.75 molecules per nm²", "what_changes": "the head", "about": "These values are gathered from the members' own records, and the series may have further members that aren't given here. A pair of members is compared in the methods that have both. The methods disagree on it if two put it in opposite orders, each by more than any stated margin, and it's otherwise too close to tell if one is within that margin. Signs are counted likewise. A percentage is null where the mean size is within the margin. Agreement between methods doesn't show that they're right.", "quantities": [{"quantity": "the energy of the equation, per molecule, in eV", "methods_and_checks": ["Plane-wave PAW DFT in VASP 6.6.1, at 0 K with no vibrations. rev-vdW-DF2 relaxed the structures, and r²SCAN+rVV10, optB88-vdW and BEEF-vdW are single points on those. These calculations missed our marks against measured monolayers, as their changes of work function are off by 69 to 87%, mostly too negative, and their energies are unchecked. A second, harder search of 55 random layers found a packing over 0.1 eV lower for 3 of them, by up to 0.3 eV (16%). It moved their changes of work function, which depend strongly on the packing, by about 0.14 eV (12%) on average, and by up to 1.6 eV."], "members": [{"member": "R–COOH → RCOO* + ½ H₂", "note": "A ring has leant over, and binds the metal through its own carbons, so its values are unlike an upright layer's, which in BEEF-vdW is often the lower.", "rev-vdW-DF2": -1.18, "r²SCAN+rVV10": -1.62, "optB88-vdW": -1.26, "BEEF-vdW": -0.28}, {"member": "R–PO(OH)₂ → RPO₃H* + ½ H₂", "note": "r²SCAN+rVV10 gave no energy, since one of its runs didn't converge, lost its magnetism or stopped. A ring has leant over, and binds the metal through its own carbons, so its values are unlike an upright layer's, which in BEEF-vdW is often the lower.", "rev-vdW-DF2": -1.66, "optB88-vdW": -1.79, "BEEF-vdW": -0.53}, {"member": "R–SH → RS* + ½ H₂", "note": "A ring has leant over, and binds the metal through its own carbons, so its values are unlike an upright layer's, which in BEEF-vdW is often the lower.", "rev-vdW-DF2": -2.04, "r²SCAN+rVV10": -2.31, "optB88-vdW": -1.97, "BEEF-vdW": -1.08}], "agreement": {"margin": 0.1, "all methods": {"on_each_member's_sign": {"agree": 3, "disagree": 0}, "on_each_pair's_order": {"agree": 3, "disagree": 0}}, "optB88-vdW against rev-vdW-DF2": {"on_each_member's_sign": {"agree": 3, "disagree": 0}, "on_each_pair's_order": {"agree": 3, "disagree": 0}, "mean_difference": -0.0467, "mean_absolute_difference_as_percent_of_the_mean_size": 5.7, "mean_absolute_difference_in_changes_between_members_as_percent_of_their_mean_size": 23.3}, "BEEF-vdW against rev-vdW-DF2": {"on_each_member's_sign": {"agree": 3, "disagree": 0}, "on_each_pair's_order": {"agree": 3, "disagree": 0}, "mean_difference": 0.997, "mean_absolute_difference_as_percent_of_the_mean_size": 61.3, "mean_absolute_difference_in_changes_between_members_as_percent_of_their_mean_size": 26.7}, "r²SCAN+rVV10 against rev-vdW-DF2": {"on_each_member's_sign": {"agree": 2, "disagree": 0}, "on_each_pair's_order": {"agree": 1, "disagree": 0}, "mean_difference": -0.355, "mean_absolute_difference_as_percent_of_the_mean_size": 22.0, "mean_absolute_difference_in_changes_between_members_as_percent_of_their_mean_size": 19.8}}}, {"quantity": "the change of work function, in eV", "methods_and_checks": ["Plane-wave PAW DFT in VASP 6.6.1, at 0 K with no vibrations. rev-vdW-DF2 relaxed the structures, and r²SCAN+rVV10, optB88-vdW and BEEF-vdW are single points on those. These calculations missed our marks against measured monolayers, as their changes of work function are off by 69 to 87%, mostly too negative, and their energies are unchecked. A second, harder search of 55 random layers found a packing over 0.1 eV lower for 3 of them, by up to 0.3 eV (16%). It moved their changes of work function, which depend strongly on the packing, by about 0.14 eV (12%) on average, and by up to 1.6 eV."], "members": [{"member": "R–COOH → RCOO* + ½ H₂", "note": "A ring has leant over, and binds the metal through its own carbons, so its values are unlike an upright layer's, which in BEEF-vdW is often the lower.", "rev-vdW-DF2": 0.3, "r²SCAN+rVV10": 0.43, "optB88-vdW": 0.36, "BEEF-vdW": 0.52}, {"member": "R–PO(OH)₂ → RPO₃H* + ½ H₂", "note": "r²SCAN+rVV10 gave no energy, since one of its runs didn't converge, lost its magnetism or stopped. A ring has leant over, and binds the metal through its own carbons, so its values are unlike an upright layer's, which in BEEF-vdW is often the lower.", "rev-vdW-DF2": 0.71, "optB88-vdW": 0.76, "BEEF-vdW": 0.93}, {"member": "R–SH → RS* + ½ H₂", "note": "A ring has leant over, and binds the metal through its own carbons, so its values are unlike an upright layer's, which in BEEF-vdW is often the lower.", "rev-vdW-DF2": 0.07, "r²SCAN+rVV10": 0.24, "optB88-vdW": 0.14, "BEEF-vdW": 0.31}], "agreement": {"margin": 0.3, "all methods": {"on_each_member's_sign": {"agree": 1, "disagree": 0, "too_close_to_tell": 2}, "on_each_pair's_order": {"agree": 2, "disagree": 0, "too_close_to_tell": 1}}, "optB88-vdW against rev-vdW-DF2": {"on_each_member's_sign": {"agree": 1, "disagree": 0, "too_close_to_tell": 2}, "on_each_pair's_order": {"agree": 2, "disagree": 0, "too_close_to_tell": 1}, "mean_difference": 0.06, "mean_absolute_difference_as_percent_of_the_mean_size": 16.7, "mean_absolute_difference_in_changes_between_members_as_percent_of_their_mean_size": 3.1}, "BEEF-vdW against rev-vdW-DF2": {"on_each_member's_sign": {"agree": 1, "disagree": 0, "too_close_to_tell": 2}, "on_each_pair's_order": {"agree": 2, "disagree": 0, "too_close_to_tell": 1}, "mean_difference": 0.227, "mean_absolute_difference_as_percent_of_the_mean_size": 63.0, "mean_absolute_difference_in_changes_between_members_as_percent_of_their_mean_size": 3.1}, "r²SCAN+rVV10 against rev-vdW-DF2": {"on_each_member's_sign": {"agree": 0, "disagree": 0, "too_close_to_tell": 2}, "on_each_pair's_order": {"agree": 0, "disagree": 0, "too_close_to_tell": 1}, "mean_difference": 0.15, "mean_absolute_difference_as_percent_of_the_mean_size": null, "mean_absolute_difference_in_changes_between_members_as_percent_of_their_mean_size": null}}}]}